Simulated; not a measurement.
{"series": "Reactions with HI in the gas: protolysis, by its H–I, at a precursor's H", "what_changes": "the precursor, which may be a fragment of one or the product of its earlier exchanges, and may never have been made", "about": "These values are gathered from the members' own records, and the series may have further members that aren't given here. A pair of members is compared in the methods that have both. The methods disagree on it if two put it in opposite orders, each by more than any stated margin, and it's otherwise too close to tell if one is within that margin. Signs are counted likewise. A percentage is null where the mean size is within the margin. Agreement between methods doesn't show that they're right.", "quantities": [{"quantity": "the reaction's enthalpy at 298 K, in kJ/mol", "methods_and_checks": ["Single points in def2-TZVPD in PySCF, on ωB97X-D3(BJ) structures (or in a few cases ωB97X-V's) that the learned potential OrbMol-v2 proposed, with harmonic thermal terms. Each is one reaction of free molecules in the gas, which was listed by rule, and the pair may react faster in another way. Against measurements on small molecules, ωB97M-V missed three of our five marks. Its reaction enthalpies are off by 7 kJ/mol on average (8%) in 27 cases with no transition metal, which passed, and by 20 (24%) in 14 with one, which missed. Its 16 rates of abstraction are off threefold on average, which passed. Its 12 other rates are off twentyfold, and their changes between like cases by 106%, which missed. The worst are its only two of transition metals: Ti(NMe2)4 with NH3 is ten million times too slow, for no known reason, and Fe(CO)4 with H2, which changes spin, 20,000 times too fast. Its 20 activation energies are off by 7 kJ/mol (42%), which missed. In that order CCSD(T), which lacks that Ti case, is off by 6%, 16%, elevenfold, eightfold and 21%. Four more cases have no calculated rate. Nearly all the rates are of silanes and germanes, and none is of Mo, W, Ru, Rh or Ir, nor of an exchange between centres, a silylation, an addition to an oxo or a transfer of O."], "members": [{"member": "AlH(CH3)2 + HI → Al(CH3)2I + H2", "note": "Its own record has doubts.", "ωB97M-V": -145.6, "PW6B95-D3(BJ)": -149.7, "PBE0-D3(BJ)": -149.8, "r²SCAN-D4": -153.7}, {"member": "GeH2I2 + HI → GeHI3 + H2", "ωB97M-V": -60.1, "PW6B95-D3(BJ)": -68.5, "PBE0-D3(BJ)": -65.6, "r²SCAN-D4": -66.8}, {"member": "GeH3I + HI → GeH2I2 + H2", "ωB97M-V": -60.6, "PW6B95-D3(BJ)": -67.6, "PBE0-D3(BJ)": -65.5, "r²SCAN-D4": -67.0}, {"member": "GeH4 + HI → GeH3I + H2", "ωB97M-V": -60.9, "PW6B95-D3(BJ)": -65.9, "PBE0-D3(BJ)": -64.6, "r²SCAN-D4": -65.6}, {"member": "GeHI3 + HI → GeI4 + H2", "ωB97M-V": -59.2, "PW6B95-D3(BJ)": -68.5, "PBE0-D3(BJ)": -64.7, "r²SCAN-D4": -64.8}, {"member": "IrH(CO)4 + HI → IrI(CO)4 + H2", "ωB97M-V": -24.5, "PW6B95-D3(BJ)": -31.4, "PBE0-D3(BJ)": -25.5, "r²SCAN-D4": -25.6}, {"member": "MoH2(EtCp)2 + HI → MoH(EtCp)2I + H2 (EtCp is ethylcyclopentadienyl, C7H9)", "ωB97M-V": -80.4, "PW6B95-D3(BJ)": -91.7, "PBE0-D3(BJ)": -83.6, "r²SCAN-D4": -79.4}, {"member": "MoH2Cp2 + HI → MoHCp2I + H2 (Cp is cyclopentadienyl, C5H5)", "ωB97M-V": -72.9, "PW6B95-D3(BJ)": -83.1, "PBE0-D3(BJ)": -76.3, "r²SCAN-D4": -73.8}, {"member": "MoHCp(CO)3 + HI → MoCpI(CO)3 + H2 (Cp is cyclopentadienyl, C5H5)", "ωB97M-V": -62.7, "PW6B95-D3(BJ)": -69.9, "PBE0-D3(BJ)": -60.6, "r²SCAN-D4": -59.8}, {"member": "MoHCp2I + HI → MoCp2I2 + H2 (Cp is cyclopentadienyl, C5H5)", "ωB97M-V": -55.4, "PW6B95-D3(BJ)": -66.6, "PBE0-D3(BJ)": -53.0, "r²SCAN-D4": -49.3}, {"member": "NbH3Cp2 + HI → NbH2Cp2I + H2 (Cp is cyclopentadienyl, C5H5)", "ωB97M-V": -89.9, "PW6B95-D3(BJ)": -102.6, "PBE0-D3(BJ)": -96.2, "r²SCAN-D4": -93.4}, {"member": "RhH(CO)4 + HI → RhI(CO)4 + H2", "ωB97M-V": -36.2, "PW6B95-D3(BJ)": -44.9, "PBE0-D3(BJ)": -37.6, "r²SCAN-D4": -37.1}, {"member": "SiH(CH3)3 + HI → SiI(CH3)3 + H2", "ωB97M-V": -86.0, "PW6B95-D3(BJ)": -88.0, "PBE0-D3(BJ)": -89.6, "r²SCAN-D4": -90.6}, {"member": "SiH(N(CH3)2)3 + HI → SiI(N(CH3)2)3 + H2", "note": "Its own record has doubts.", "ωB97M-V": -90.1, "PW6B95-D3(BJ)": -95.4, "PBE0-D3(BJ)": -93.9, "r²SCAN-D4": -95.0}, {"member": "SiH2Cl2 + HI → SiHCl2I + H2", "ωB97M-V": -60.9, "PW6B95-D3(BJ)": -65.6, "PBE0-D3(BJ)": -65.6, "r²SCAN-D4": -67.7}, {"member": "SiH2I2 + HI → SiHI3 + H2", "ωB97M-V": -60.3, "PW6B95-D3(BJ)": -67.3, "PBE0-D3(BJ)": -66.0, "r²SCAN-D4": -66.7}, {"member": "SiH2IN(CH3)2 + HI → SiHI2N(CH3)2 + H2", "ωB97M-V": -66.0, "PW6B95-D3(BJ)": -71.5, "PBE0-D3(BJ)": -71.0, "r²SCAN-D4": -71.3}, {"member": "SiH3N(CH3)2 + HI → SiH2IN(CH3)2 + H2", "ωB97M-V": -85.6, "PW6B95-D3(BJ)": -89.3, "PBE0-D3(BJ)": -90.5, "r²SCAN-D4": -93.1}, {"member": "SiH4 + HI → SiH3I + H2", "ωB97M-V": -60.9, "PW6B95-D3(BJ)": -64.8, "PBE0-D3(BJ)": -65.4, "r²SCAN-D4": -66.9}, {"member": "SiHCl2I + HI → SiCl2I2 + H2", "ωB97M-V": -55.5, "PW6B95-D3(BJ)": -61.1, "PBE0-D3(BJ)": -60.2, "r²SCAN-D4": -60.8}, {"member": "SiHCl3 + HI → SiCl3I + H2", "ωB97M-V": -53.8, "PW6B95-D3(BJ)": -58.4, "PBE0-D3(BJ)": -58.1, "r²SCAN-D4": -59.5}, {"member": "SiHI2N(CH3)2 + HI → SiI3N(CH3)2 + H2", "ωB97M-V": -59.6, "PW6B95-D3(BJ)": -65.7, "PBE0-D3(BJ)": -64.3, "r²SCAN-D4": -63.1}, {"member": "TaH2Cp2I + HI → TaHCp2I2 + H2 (Cp is cyclopentadienyl, C5H5)", "ωB97M-V": -68.0, "PW6B95-D3(BJ)": -80.1, "PBE0-D3(BJ)": -71.6, "r²SCAN-D4": -67.2}, {"member": "TaH3Cp2 + HI → TaH2Cp2I + H2 (Cp is cyclopentadienyl, C5H5)", "ωB97M-V": -94.2, "PW6B95-D3(BJ)": -104.9, "PBE0-D3(BJ)": -98.9, "r²SCAN-D4": -95.4}, {"member": "WH2Cp2 + HI → WHCp2I + H2 (Cp is cyclopentadienyl, C5H5)", "ωB97M-V": -73.6, "PW6B95-D3(BJ)": -81.7, "PBE0-D3(BJ)": -75.7, "r²SCAN-D4": -72.3}, {"member": "WHCp2I + HI → WCp2I2 + H2 (Cp is cyclopentadienyl, C5H5)", "ωB97M-V": -52.9, "PW6B95-D3(BJ)": -63.1, "PBE0-D3(BJ)": -54.2, "r²SCAN-D4": -49.1}], "agreement": {"margin": 4.0, "all methods": {"on_each_member's_sign": {"agree": 26, "disagree": 0}, "on_each_pair's_order": {"agree": 235, "disagree": 6, "too_close_to_tell": 84}}, "PW6B95-D3(BJ) against ωB97M-V": {"on_each_member's_sign": {"agree": 26, "disagree": 0}, "on_each_pair's_order": {"agree": 253, "disagree": 0, "too_close_to_tell": 72}, "mean_difference": -7.37, "mean_absolute_difference_as_percent_of_the_mean_size": 10.8, "mean_absolute_difference_in_changes_between_members_as_percent_of_their_mean_size": 14.9}, "PBE0-D3(BJ) against ωB97M-V": {"on_each_member's_sign": {"agree": 26, "disagree": 0}, "on_each_pair's_order": {"agree": 271, "disagree": 0, "too_close_to_tell": 54}, "mean_difference": -3.55, "mean_absolute_difference_as_percent_of_the_mean_size": 5.7, "mean_absolute_difference_in_changes_between_members_as_percent_of_their_mean_size": 9.9}, "r²SCAN-D4 against ωB97M-V": {"on_each_member's_sign": {"agree": 26, "disagree": 0}, "on_each_pair's_order": {"agree": 256, "disagree": 0, "too_close_to_tell": 69}, "mean_difference": -3.05, "mean_absolute_difference_as_percent_of_the_mean_size": 6.3, "mean_absolute_difference_in_changes_between_members_as_percent_of_their_mean_size": 18.9}}}, {"quantity": "the enthalpy of the fastest path's highest saddle over the free reactants at 298 K, in kJ/mol", "methods_and_checks": ["Single points in def2-TZVPD in PySCF, on ωB97X-D3(BJ) structures (or in a few cases ωB97X-V's) that the learned potential OrbMol-v2 proposed, with harmonic thermal terms. Each is one reaction of free molecules in the gas, which was listed by rule, and the pair may react faster in another way. Against measurements on small molecules, ωB97M-V missed three of our five marks. Its reaction enthalpies are off by 7 kJ/mol on average (8%) in 27 cases with no transition metal, which passed, and by 20 (24%) in 14 with one, which missed. Its 16 rates of abstraction are off threefold on average, which passed. Its 12 other rates are off twentyfold, and their changes between like cases by 106%, which missed. The worst are its only two of transition metals: Ti(NMe2)4 with NH3 is ten million times too slow, for no known reason, and Fe(CO)4 with H2, which changes spin, 20,000 times too fast. Its 20 activation energies are off by 7 kJ/mol (42%), which missed. In that order CCSD(T), which lacks that Ti case, is off by 6%, 16%, elevenfold, eightfold and 21%. Four more cases have no calculated rate. Nearly all the rates are of silanes and germanes, and none is of Mo, W, Ru, Rh or Ir, nor of an exchange between centres, a silylation, an addition to an oxo or a transfer of O."], "members": [{"member": "AlH(CH3)2 + HI → Al(CH3)2I + H2", "note": "Its own record has doubts.", "ωB97M-V": -10.5, "PW6B95-D3(BJ)": -18.8, "PBE0-D3(BJ)": -25.7, "r²SCAN-D4": -27.4}, {"member": "GeH2I2 + HI → GeHI3 + H2", "ωB97M-V": 168.9, "PW6B95-D3(BJ)": 150.4, "PBE0-D3(BJ)": 141.8, "r²SCAN-D4": 141.5}, {"member": "GeH3I + HI → GeH2I2 + H2", "ωB97M-V": 153.5, "PW6B95-D3(BJ)": 138.3, "PBE0-D3(BJ)": 128.1, "r²SCAN-D4": 127.5}, {"member": "GeH4 + HI → GeH3I + H2", "ωB97M-V": 166.7, "PW6B95-D3(BJ)": 155.3, "PBE0-D3(BJ)": 146.5, "r²SCAN-D4": 147.8}, {"member": "GeHI3 + HI → GeI4 + H2", "ωB97M-V": 182.4, "PW6B95-D3(BJ)": 160.2, "PBE0-D3(BJ)": 153.0, "r²SCAN-D4": 153.5}, {"member": "MoH2(EtCp)2 + HI → MoH(EtCp)2I + H2 (EtCp is ethylcyclopentadienyl, C7H9)", "ωB97M-V": 70.5, "PW6B95-D3(BJ)": 56.3, "PBE0-D3(BJ)": 64.0, "r²SCAN-D4": 63.8}, {"member": "MoH2Cp2 + HI → MoHCp2I + H2 (Cp is cyclopentadienyl, C5H5)", "ωB97M-V": 71.7, "PW6B95-D3(BJ)": 57.7, "PBE0-D3(BJ)": 65.5, "r²SCAN-D4": 64.0}, {"member": "MoHCp2I + HI → MoCp2I2 + H2 (Cp is cyclopentadienyl, C5H5)", "ωB97M-V": 100.2, "PW6B95-D3(BJ)": 81.3, "PBE0-D3(BJ)": 94.6, "r²SCAN-D4": 92.3}, {"member": "NbH3Cp2 + HI → NbH2Cp2I + H2 (Cp is cyclopentadienyl, C5H5)", "ωB97M-V": 41.7, "PW6B95-D3(BJ)": 28.4, "PBE0-D3(BJ)": 34.7, "r²SCAN-D4": 38.2}, {"member": "RhH(CO)4 + HI → RhI(CO)4 + H2", "ωB97M-V": 111.1, "PW6B95-D3(BJ)": 99.6, "PBE0-D3(BJ)": 98.0, "r²SCAN-D4": 99.1}, {"member": "SiH(CH3)3 + HI → SiI(CH3)3 + H2", "ωB97M-V": 118.7, "PW6B95-D3(BJ)": 111.2, "PBE0-D3(BJ)": 102.6, "r²SCAN-D4": 103.5}, {"member": "SiH(N(CH3)2)3 + HI → SiI(N(CH3)2)3 + H2", "note": "Its own record has doubts.", "ωB97M-V": 108.5, "PW6B95-D3(BJ)": 95.4, "PBE0-D3(BJ)": 90.1, "r²SCAN-D4": 87.6}, {"member": "SiH2Cl2 + HI → SiHCl2I + H2", "ωB97M-V": 161.5, "PW6B95-D3(BJ)": 147.9, "PBE0-D3(BJ)": 135.7, "r²SCAN-D4": 135.0}, {"member": "SiH2I2 + HI → SiHI3 + H2", "ωB97M-V": 163.0, "PW6B95-D3(BJ)": 145.8, "PBE0-D3(BJ)": 135.2, "r²SCAN-D4": 136.5}, {"member": "SiH2IN(CH3)2 + HI → SiHI2N(CH3)2 + H2", "ωB97M-V": 132.6, "PW6B95-D3(BJ)": 117.9, "PBE0-D3(BJ)": 109.4, "r²SCAN-D4": 110.5}, {"member": "SiH3N(CH3)2 + HI → SiH2IN(CH3)2 + H2", "ωB97M-V": 106.0, "PW6B95-D3(BJ)": 94.8, "PBE0-D3(BJ)": 85.3, "r²SCAN-D4": 85.0}, {"member": "SiH4 + HI → SiH3I + H2", "ωB97M-V": 159.8, "PW6B95-D3(BJ)": 148.6, "PBE0-D3(BJ)": 137.4, "r²SCAN-D4": 137.7}, {"member": "SiHCl2I + HI → SiCl2I2 + H2", "ωB97M-V": 183.7, "PW6B95-D3(BJ)": 167.1, "PBE0-D3(BJ)": 156.8, "r²SCAN-D4": 158.2}, {"member": "SiHCl3 + HI → SiCl3I + H2", "ωB97M-V": 188.6, "PW6B95-D3(BJ)": 173.7, "PBE0-D3(BJ)": 161.9, "r²SCAN-D4": 161.6}, {"member": "SiHI2N(CH3)2 + HI → SiI3N(CH3)2 + H2", "ωB97M-V": 148.9, "PW6B95-D3(BJ)": 131.8, "PBE0-D3(BJ)": 124.2, "r²SCAN-D4": 125.2}, {"member": "TaH2Cp2I + HI → TaHCp2I2 + H2 (Cp is cyclopentadienyl, C5H5)", "ωB97M-V": 28.8, "PW6B95-D3(BJ)": 17.7, "PBE0-D3(BJ)": 25.7, "r²SCAN-D4": 22.9}, {"member": "TaH3Cp2 + HI → TaH2Cp2I + H2 (Cp is cyclopentadienyl, C5H5)", "ωB97M-V": 45.6, "PW6B95-D3(BJ)": 33.3, "PBE0-D3(BJ)": 40.7, "r²SCAN-D4": 44.7}, {"member": "WH2Cp2 + HI → WHCp2I + H2 (Cp is cyclopentadienyl, C5H5)", "ωB97M-V": 84.4, "PW6B95-D3(BJ)": 71.6, "PBE0-D3(BJ)": 78.1, "r²SCAN-D4": 77.6}, {"member": "WHCp2I + HI → WCp2I2 + H2 (Cp is cyclopentadienyl, C5H5)", "ωB97M-V": 113.9, "PW6B95-D3(BJ)": 97.2, "PBE0-D3(BJ)": 109.3, "r²SCAN-D4": 108.7}], "agreement": {"margin": 4.0, "all methods": {"on_each_member's_sign": {"agree": 24, "disagree": 0}, "on_each_pair's_order": {"agree": 254, "disagree": 3, "too_close_to_tell": 19}}, "PW6B95-D3(BJ) against ωB97M-V": {"on_each_member's_sign": {"agree": 24, "disagree": 0}, "on_each_pair's_order": {"agree": 261, "disagree": 0, "too_close_to_tell": 15}, "mean_difference": -14.1, "mean_absolute_difference_as_percent_of_the_mean_size": 12.0, "mean_absolute_difference_in_changes_between_members_as_percent_of_their_mean_size": 6.2}, "PBE0-D3(BJ) against ωB97M-V": {"on_each_member's_sign": {"agree": 24, "disagree": 0}, "on_each_pair's_order": {"agree": 259, "disagree": 3, "too_close_to_tell": 14}, "mean_difference": -17.0, "mean_absolute_difference_as_percent_of_the_mean_size": 14.4, "mean_absolute_difference_in_changes_between_members_as_percent_of_their_mean_size": 17.0}, "r²SCAN-D4 against ωB97M-V": {"on_each_member's_sign": {"agree": 24, "disagree": 0}, "on_each_pair's_order": {"agree": 258, "disagree": 3, "too_close_to_tell": 15}, "mean_difference": -16.9, "mean_absolute_difference_as_percent_of_the_mean_size": 14.4, "mean_absolute_difference_in_changes_between_members_as_percent_of_their_mean_size": 16.9}}}]}